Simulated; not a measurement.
{"series": "Diffusion of Ru along interfaces of Cu (fcc)", "what_changes": "the liner or cap", "about": "These values are gathered from the members' own records, and the series may have further members that aren't given here. A pair of members is compared in the methods that have both. The methods disagree on it if two put it in opposite orders, each by more than any stated margin, and it's otherwise too close to tell if one is within that margin. Signs are counted likewise. A percentage is null where the mean size is within the margin. Agreement between methods doesn't show that they're right.", "quantities": [{"quantity": "activation energy in the easiest direction, in eV", "methods_and_checks": [{"for": ["coincidence interface of Cu(001) with TiN(001)", "coincidence interface of Cu(111) with Al-terminated α-Al2O3(0001)", "coincidence interface of Cu(111) with C-terminated 3C-SiC(-1-1-1)", "coincidence interface of Cu(111) with N-terminated TiN(111)", "coincidence interface of Cu(111) with N-terminated WC-type TaN(0001)", "coincidence interface of Cu(111) with N-terminated wurtzite AlN(000-1)", "coincidence interface of Cu(111) with O-terminated α-quartz SiO2(0001)", "coincidence interface of Cu(111) with Ru(0001)", "coincidence interface of Cu(111) with Si-terminated 3C-SiC(111)", "coincidence interface of Cu(111) with Ta-terminated WC-type TaN(0001)", "coincidence interface of Cu(111) with Ta-terminated trigonal Ta2N(0001)", "coincidence interface of Cu(111) with Ti(0001)", "coincidence interface of Cu(111) with Ti-terminated TiN(111)", "coincidence interface of Cu(111) with bcc Ta(110)", "coincidence interface of Cu(111) with β-Si3N4(0001)"], "about": "r²SCAN forms and saddles in the DFT code, from a learned potential's search, with the other methods as single points on those structures, scaled to their own lattices. They're at 0 K, with one defect in a small periodic cell. Each activation energy counts from the lowest state in its own cell, so an interface that binds the mover can have a higher one than the crystal and still carry more. H, B, C, N and O were made to travel only as interstitials. Guests weren't tried inside the liner or cap. This sort missed its lab check, of activation energies along wires' interfaces. Differences between liners or caps were off by 0.39 eV, or 128% of their measured size. Real liners and caps are often amorphous, and ours are crystals."}, {"for": ["coincidence interface of Cu(111) with two sheets of graphene"], "about": "r²SCAN+rVV10 forms and saddles in the DFT code, from a learned potential's search, with the other methods as single points on those structures, scaled to their own lattices. They're at 0 K, with one defect in a small periodic cell. Each activation energy counts from the lowest state in its own cell, so an interface that binds the mover can have a higher one than the crystal and still carry more. H, B, C, N and O were made to travel only as interstitials. Guests weren't tried inside the liner or cap. This sort missed its lab check, of activation energies along wires' interfaces. Differences between liners or caps were off by 0.39 eV, or 128% of their measured size. Real liners and caps are often amorphous, and ours are crystals."}], "members": [{"member": "coincidence interface of Cu(001) with TiN(001)", "note": "For Ru in place of Cu, with one Cu vacancy, at the interface: its highest hop along [110] moves 4 atoms at once, by 6.9 Å in all, in a cell only 9.1 Å wide, so its barrier may depend on that width. ", "r²SCAN": 1.49, "PBEsol": 1.5, "RPBE": 1.48}, {"member": "coincidence interface of Cu(111) with Al-terminated α-Al2O3(0001)", "r²SCAN": 2.03, "PBEsol": 2.05, "RPBE": 1.78}, {"member": "coincidence interface of Cu(111) with C-terminated 3C-SiC(-1-1-1)", "r²SCAN": 1.9, "PBEsol": 2.2, "RPBE": 1.73}, {"member": "coincidence interface of Cu(111) with N-terminated TiN(111)", "note": "For Ru on a site, at the interface: in its lowest form the two sides have sheared by 0.5 Å, which one defect couldn't do to a wide interface, so its energy depends on the cell's coverage. For Ru in place of Cu, with one Cu vacancy, at the interface: in this narrow cell it can travel through its periodic image, by a closed row of displaced atoms or by leaving a part of itself behind, which is no lone defect's route. Such forms, and the hops whose proposed paths do so, were set aside. ", "r²SCAN": 1.72, "PBEsol": 2.04, "RPBE": 1.81}, {"member": "coincidence interface of Cu(111) with N-terminated WC-type TaN(0001)", "r²SCAN": 1.72, "PBEsol": 1.91, "RPBE": 1.26}, {"member": "coincidence interface of Cu(111) with N-terminated wurtzite AlN(000-1)", "r²SCAN": 1.67, "PBEsol": 1.73, "RPBE": 1.96}, {"member": "coincidence interface of Cu(111) with O-terminated α-quartz SiO2(0001)", "r²SCAN": 1.99, "PBEsol": 2.24, "RPBE": 1.88}, {"member": "coincidence interface of Cu(111) with Ru(0001)", "note": "This cell has three times the area of our usual one for this interface, in which a defect can join its own image, so other movers' values in that one aren't strictly comparable.", "r²SCAN": 1.73, "PBEsol": 1.86, "RPBE": 1.62}, {"member": "coincidence interface of Cu(111) with Si-terminated 3C-SiC(111)", "note": "For Ru in place of Cu, with one Cu vacancy, at the interface: in this narrow cell it can travel through its periodic image, by a closed row of displaced atoms or by leaving a part of itself behind, which is no lone defect's route. Such forms, and the hops whose proposed paths do so, were set aside. ", "r²SCAN": 2.67, "PBEsol": 2.8, "RPBE": 2.39}, {"member": "coincidence interface of Cu(111) with Ta-terminated WC-type TaN(0001)", "note": "For Ru in place of Cu, with one Cu vacancy, at the interface: in this narrow cell it can travel through its periodic image, by a closed row of displaced atoms or by leaving a part of itself behind, which is no lone defect's route. Such forms, and the hops whose proposed paths do so, were set aside. ", "r²SCAN": 1.75, "PBEsol": 1.89, "RPBE": 1.58}, {"member": "coincidence interface of Cu(111) with Ta-terminated trigonal Ta2N(0001)", "note": "This cell has three times the area of our usual one for this interface, in which a defect can join its own image, so other movers' values in that one aren't strictly comparable.", "r²SCAN": 1.59, "PBEsol": 1.63, "RPBE": 1.46}, {"member": "coincidence interface of Cu(111) with Ti(0001)", "note": "For Ru in place of Cu, with one Cu vacancy, at the interface: in its lowest form the two sides have sheared by 0.4 Å, which one defect couldn't do to a wide interface, so its energy depends on the cell's coverage. For Ru in place of Cu, with one Cu vacancy, at the interface: the host can rebuild around it into a structure that is 0.13 eV lower in r²SCAN, at the relaxations' settings. That was set aside, so its forms here are only metastable, and a route through rebuilt ones might have a lower top. For Ru as an interstitial, or on a site beside an interstitial Cu atom, at the interface: in this narrow cell its displaced atoms can form a row that closes on its own image, which is no lone defect. Such forms were set aside, with the hops whose proposed paths pass them, though one such form lies 0.10 eV lower in r²SCAN, at the relaxations' settings. For Ru as an interstitial, or on a site beside an interstitial Cu atom, at the interface: the host can rebuild around it into a structure that is 0.33 eV lower in r²SCAN, at the relaxations' settings. That was set aside, so its forms here are only metastable, and a route through rebuilt ones might have a lower top. For Ru as an interstitial, or on a site beside an interstitial Cu atom, at the interface: it probably lies lower just beyond the searched zone, so it may not stay at the interface.", "r²SCAN": 1.59, "PBEsol": 1.59, "RPBE": 1.42}, {"member": "coincidence interface of Cu(111) with Ti-terminated TiN(111)", "note": "For Ru as an interstitial, or on a site beside an interstitial Cu atom, at the interface: in this narrow cell its displaced atoms can form a row that closes on its own image, which is no lone defect. Such forms were set aside, with the hops whose proposed paths pass them, though one such form lies 1.84 eV lower in r²SCAN, at the relaxations' settings. ", "r²SCAN": 1.71, "PBEsol": 1.88, "RPBE": 1.59}, {"member": "coincidence interface of Cu(111) with bcc Ta(110)", "note": "For Ru in place of Cu, with one Cu vacancy, at the interface: in this narrow cell it can travel through its periodic image, by a closed row of displaced atoms or by leaving a part of itself behind, which is no lone defect's route. Such forms, and the hops whose proposed paths do so, were set aside. For Ru in place of Cu, with one Cu vacancy, at the interface: at its highest point in either direction the two sides have sheared by 0.5 Å, which one defect couldn't do to a wide interface, so that barrier may depend on the cell's width.", "r²SCAN": 1.95, "PBEsol": 2.08, "RPBE": 1.78}, {"member": "coincidence interface of Cu(111) with two sheets of graphene", "note": "For Ru as an interstitial, or on a site beside an interstitial Cu atom, at the interface: in RPBE+D4, the program warns that its dispersion energy at its lowest form may not compare with other structures'.", "r²SCAN+rVV10": 1.98, "rev-vdW-DF2": 1.87, "RPBE+D4": 2.29}, {"member": "coincidence interface of Cu(111) with β-Si3N4(0001)", "r²SCAN": 2.37, "PBEsol": 2.65, "RPBE": 2.17}], "agreement": {"margin": 0.05, "all methods": {"on_each_member's_sign": {"agree": 16, "disagree": 0}, "on_each_pair's_order": {"agree": 71, "disagree": 15, "too_close_to_tell": 19}}, "PBEsol against r²SCAN": {"on_each_member's_sign": {"agree": 15, "disagree": 0}, "on_each_pair's_order": {"agree": 83, "disagree": 1, "too_close_to_tell": 21}, "mean_difference": 0.145, "mean_absolute_difference_as_percent_of_the_mean_size": 7.8, "mean_absolute_difference_in_changes_between_members_as_percent_of_their_mean_size": 37.6}, "RPBE against r²SCAN": {"on_each_member's_sign": {"agree": 15, "disagree": 0}, "on_each_pair's_order": {"agree": 72, "disagree": 11, "too_close_to_tell": 22}, "mean_difference": -0.131, "mean_absolute_difference_as_percent_of_the_mean_size": 9.8, "mean_absolute_difference_in_changes_between_members_as_percent_of_their_mean_size": 53.3}}}, {"quantity": "segregation energy of the lowest state, in eV (negative where it's bound)", "methods_and_checks": [{"for": ["coincidence interface of Cu(001) with TiN(001)", "coincidence interface of Cu(111) with Al-terminated α-Al2O3(0001)", "coincidence interface of Cu(111) with C-terminated 3C-SiC(-1-1-1)", "coincidence interface of Cu(111) with N-terminated TiN(111)", "coincidence interface of Cu(111) with N-terminated WC-type TaN(0001)", "coincidence interface of Cu(111) with N-terminated wurtzite AlN(000-1)", "coincidence interface of Cu(111) with O-terminated α-quartz SiO2(0001)", "coincidence interface of Cu(111) with Ru(0001)", "coincidence interface of Cu(111) with Si-terminated 3C-SiC(111)", "coincidence interface of Cu(111) with Ta-terminated WC-type TaN(0001)", "coincidence interface of Cu(111) with Ta-terminated trigonal Ta2N(0001)", "coincidence interface of Cu(111) with Ti(0001)", "coincidence interface of Cu(111) with Ti-terminated TiN(111)", "coincidence interface of Cu(111) with bcc Ta(110)", "coincidence interface of Cu(111) with β-Si3N4(0001)"], "about": "r²SCAN forms and saddles in the DFT code, from a learned potential's search, with the other methods as single points on those structures, scaled to their own lattices. They're at 0 K, with one defect in a small periodic cell. Each activation energy counts from the lowest state in its own cell, so an interface that binds the mover can have a higher one than the crystal and still carry more. H, B, C, N and O were made to travel only as interstitials. Guests weren't tried inside the liner or cap. This sort missed its lab check, of activation energies along wires' interfaces. Differences between liners or caps were off by 0.39 eV, or 128% of their measured size. Real liners and caps are often amorphous, and ours are crystals."}, {"for": ["coincidence interface of Cu(111) with two sheets of graphene"], "about": "r²SCAN+rVV10 forms and saddles in the DFT code, from a learned potential's search, with the other methods as single points on those structures, scaled to their own lattices. They're at 0 K, with one defect in a small periodic cell. Each activation energy counts from the lowest state in its own cell, so an interface that binds the mover can have a higher one than the crystal and still carry more. H, B, C, N and O were made to travel only as interstitials. Guests weren't tried inside the liner or cap. This sort missed its lab check, of activation energies along wires' interfaces. Differences between liners or caps were off by 0.39 eV, or 128% of their measured size. Real liners and caps are often amorphous, and ours are crystals."}], "members": [{"member": "coincidence interface of Cu(001) with TiN(001)", "note": "For Ru in place of Cu, with one Cu vacancy, at the interface: its highest hop along [110] moves 4 atoms at once, by 6.9 Å in all, in a cell only 9.1 Å wide, so its barrier may depend on that width. ", "r²SCAN": -0.99, "PBEsol": -0.94, "RPBE": -0.89}, {"member": "coincidence interface of Cu(111) with Al-terminated α-Al2O3(0001)", "r²SCAN": -0.22, "PBEsol": -0.2, "RPBE": -0.15}, {"member": "coincidence interface of Cu(111) with C-terminated 3C-SiC(-1-1-1)", "r²SCAN": -0.17, "PBEsol": -0.19, "RPBE": -0.18}, {"member": "coincidence interface of Cu(111) with N-terminated TiN(111)", "note": "For Ru on a site, at the interface: in its lowest form the two sides have sheared by 0.5 Å, which one defect couldn't do to a wide interface, so its energy depends on the cell's coverage. For Ru in place of Cu, with one Cu vacancy, at the interface: in this narrow cell it can travel through its periodic image, by a closed row of displaced atoms or by leaving a part of itself behind, which is no lone defect's route. Such forms, and the hops whose proposed paths do so, were set aside. ", "r²SCAN": -0.08, "PBEsol": -0.19, "RPBE": -0.35}, {"member": "coincidence interface of Cu(111) with N-terminated WC-type TaN(0001)", "r²SCAN": -0.24, "PBEsol": -0.31, "RPBE": -0.25}, {"member": "coincidence interface of Cu(111) with N-terminated wurtzite AlN(000-1)", "r²SCAN": -0.25, "PBEsol": -0.26, "RPBE": -0.26}, {"member": "coincidence interface of Cu(111) with O-terminated α-quartz SiO2(0001)", "r²SCAN": -0.1, "PBEsol": -0.15, "RPBE": -0.08}, {"member": "coincidence interface of Cu(111) with Ru(0001)", "note": "This cell has three times the area of our usual one for this interface, in which a defect can join its own image, so other movers' values in that one aren't strictly comparable.", "r²SCAN": -0.41, "PBEsol": -0.43, "RPBE": -0.4}, {"member": "coincidence interface of Cu(111) with Si-terminated 3C-SiC(111)", "note": "For Ru in place of Cu, with one Cu vacancy, at the interface: in this narrow cell it can travel through its periodic image, by a closed row of displaced atoms or by leaving a part of itself behind, which is no lone defect's route. Such forms, and the hops whose proposed paths do so, were set aside. ", "r²SCAN": -1.02, "PBEsol": -0.99, "RPBE": -0.91}, {"member": "coincidence interface of Cu(111) with Ta-terminated WC-type TaN(0001)", "note": "For Ru in place of Cu, with one Cu vacancy, at the interface: in this narrow cell it can travel through its periodic image, by a closed row of displaced atoms or by leaving a part of itself behind, which is no lone defect's route. Such forms, and the hops whose proposed paths do so, were set aside. ", "r²SCAN": -1.05, "PBEsol": -1.02, "RPBE": -1.03}, {"member": "coincidence interface of Cu(111) with Ta-terminated trigonal Ta2N(0001)", "note": "This cell has three times the area of our usual one for this interface, in which a defect can join its own image, so other movers' values in that one aren't strictly comparable.", "r²SCAN": -0.8, "PBEsol": -0.71, "RPBE": -0.78}, {"member": "coincidence interface of Cu(111) with Ti(0001)", "note": "For Ru in place of Cu, with one Cu vacancy, at the interface: in its lowest form the two sides have sheared by 0.4 Å, which one defect couldn't do to a wide interface, so its energy depends on the cell's coverage. For Ru in place of Cu, with one Cu vacancy, at the interface: the host can rebuild around it into a structure that is 0.13 eV lower in r²SCAN, at the relaxations' settings. That was set aside, so its forms here are only metastable, and a route through rebuilt ones might have a lower top. For Ru as an interstitial, or on a site beside an interstitial Cu atom, at the interface: in this narrow cell its displaced atoms can form a row that closes on its own image, which is no lone defect. Such forms were set aside, with the hops whose proposed paths pass them, though one such form lies 0.10 eV lower in r²SCAN, at the relaxations' settings. For Ru as an interstitial, or on a site beside an interstitial Cu atom, at the interface: the host can rebuild around it into a structure that is 0.33 eV lower in r²SCAN, at the relaxations' settings. That was set aside, so its forms here are only metastable, and a route through rebuilt ones might have a lower top. For Ru as an interstitial, or on a site beside an interstitial Cu atom, at the interface: it probably lies lower just beyond the searched zone, so it may not stay at the interface.", "r²SCAN": -1.17, "PBEsol": -1.12, "RPBE": -1.12}, {"member": "coincidence interface of Cu(111) with Ti-terminated TiN(111)", "note": "For Ru as an interstitial, or on a site beside an interstitial Cu atom, at the interface: in this narrow cell its displaced atoms can form a row that closes on its own image, which is no lone defect. Such forms were set aside, with the hops whose proposed paths pass them, though one such form lies 1.84 eV lower in r²SCAN, at the relaxations' settings. ", "r²SCAN": -1.01, "PBEsol": -0.92, "RPBE": -0.9}, {"member": "coincidence interface of Cu(111) with bcc Ta(110)", "note": "For Ru in place of Cu, with one Cu vacancy, at the interface: in this narrow cell it can travel through its periodic image, by a closed row of displaced atoms or by leaving a part of itself behind, which is no lone defect's route. Such forms, and the hops whose proposed paths do so, were set aside. For Ru in place of Cu, with one Cu vacancy, at the interface: at its highest point in either direction the two sides have sheared by 0.5 Å, which one defect couldn't do to a wide interface, so that barrier may depend on the cell's width.", "r²SCAN": -1.23, "PBEsol": -1.17, "RPBE": -1.19}, {"member": "coincidence interface of Cu(111) with two sheets of graphene", "note": "For Ru as an interstitial, or on a site beside an interstitial Cu atom, at the interface: in RPBE+D4, the program warns that its dispersion energy at its lowest form may not compare with other structures'.", "r²SCAN+rVV10": 0.15, "rev-vdW-DF2": 0.14, "RPBE+D4": 0.12}, {"member": "coincidence interface of Cu(111) with β-Si3N4(0001)", "r²SCAN": -0.43, "PBEsol": -0.42, "RPBE": -0.38}], "agreement": {"margin": 0.05, "all methods": {"on_each_member's_sign": {"agree": 16, "disagree": 0}, "on_each_pair's_order": {"agree": 85, "disagree": 4, "too_close_to_tell": 16}}, "PBEsol against r²SCAN": {"on_each_member's_sign": {"agree": 15, "disagree": 0}, "on_each_pair's_order": {"agree": 89, "disagree": 0, "too_close_to_tell": 16}, "mean_difference": 0.01, "mean_absolute_difference_as_percent_of_the_mean_size": 7.7, "mean_absolute_difference_in_changes_between_members_as_percent_of_their_mean_size": 13.3}, "RPBE against r²SCAN": {"on_each_member's_sign": {"agree": 15, "disagree": 0}, "on_each_pair's_order": {"agree": 88, "disagree": 4, "too_close_to_tell": 13}, "mean_difference": 0.02, "mean_absolute_difference_as_percent_of_the_mean_size": 9.8, "mean_absolute_difference_in_changes_between_members_as_percent_of_their_mean_size": 17.0}}}, {"quantity": "activation energy in the easiest direction less the perfect crystal's, in eV", "methods_and_checks": [{"for": ["coincidence interface of Cu(001) with TiN(001)", "coincidence interface of Cu(111) with Al-terminated α-Al2O3(0001)", "coincidence interface of Cu(111) with C-terminated 3C-SiC(-1-1-1)", "coincidence interface of Cu(111) with N-terminated TiN(111)", "coincidence interface of Cu(111) with N-terminated WC-type TaN(0001)", "coincidence interface of Cu(111) with N-terminated wurtzite AlN(000-1)", "coincidence interface of Cu(111) with O-terminated α-quartz SiO2(0001)", "coincidence interface of Cu(111) with Ru(0001)", "coincidence interface of Cu(111) with Si-terminated 3C-SiC(111)", "coincidence interface of Cu(111) with Ta-terminated WC-type TaN(0001)", "coincidence interface of Cu(111) with Ta-terminated trigonal Ta2N(0001)", "coincidence interface of Cu(111) with Ti(0001)", "coincidence interface of Cu(111) with Ti-terminated TiN(111)", "coincidence interface of Cu(111) with bcc Ta(110)", "coincidence interface of Cu(111) with β-Si3N4(0001)"], "about": "r²SCAN forms and saddles in the DFT code, from a learned potential's search, with the other methods as single points on those structures, scaled to their own lattices. They're at 0 K, with one defect in a small periodic cell. Each activation energy counts from the lowest state in its own cell, so an interface that binds the mover can have a higher one than the crystal and still carry more. H, B, C, N and O were made to travel only as interstitials. Guests weren't tried inside the liner or cap. This sort missed its lab check, of activation energies along wires' interfaces. Differences between liners or caps were off by 0.39 eV, or 128% of their measured size. Real liners and caps are often amorphous, and ours are crystals."}, {"for": ["coincidence interface of Cu(111) with two sheets of graphene"], "about": "r²SCAN+rVV10 forms and saddles in the DFT code, from a learned potential's search, with the other methods as single points on those structures, scaled to their own lattices. They're at 0 K, with one defect in a small periodic cell. Each activation energy counts from the lowest state in its own cell, so an interface that binds the mover can have a higher one than the crystal and still carry more. H, B, C, N and O were made to travel only as interstitials. Guests weren't tried inside the liner or cap. This sort missed its lab check, of activation energies along wires' interfaces. Differences between liners or caps were off by 0.39 eV, or 128% of their measured size. Real liners and caps are often amorphous, and ours are crystals."}], "members": [{"member": "coincidence interface of Cu(001) with TiN(001)", "note": "For Ru in place of Cu, with one Cu vacancy, at the interface: its highest hop along [110] moves 4 atoms at once, by 6.9 Å in all, in a cell only 9.1 Å wide, so its barrier may depend on that width. ", "r²SCAN": -0.91, "PBEsol": -1.06, "RPBE": -0.73}, {"member": "coincidence interface of Cu(111) with Al-terminated α-Al2O3(0001)", "r²SCAN": -0.37, "PBEsol": -0.52, "RPBE": -0.43}, {"member": "coincidence interface of Cu(111) with C-terminated 3C-SiC(-1-1-1)", "r²SCAN": -0.5, "PBEsol": -0.36, "RPBE": -0.47}, {"member": "coincidence interface of Cu(111) with N-terminated TiN(111)", "note": "For Ru on a site, at the interface: in its lowest form the two sides have sheared by 0.5 Å, which one defect couldn't do to a wide interface, so its energy depends on the cell's coverage. For Ru in place of Cu, with one Cu vacancy, at the interface: in this narrow cell it can travel through its periodic image, by a closed row of displaced atoms or by leaving a part of itself behind, which is no lone defect's route. Such forms, and the hops whose proposed paths do so, were set aside. ", "r²SCAN": -0.67, "PBEsol": -0.52, "RPBE": -0.39}, {"member": "coincidence interface of Cu(111) with N-terminated WC-type TaN(0001)", "r²SCAN": -0.67, "PBEsol": -0.65, "RPBE": -0.94}, {"member": "coincidence interface of Cu(111) with N-terminated wurtzite AlN(000-1)", "r²SCAN": -0.72, "PBEsol": -0.84, "RPBE": -0.24}, {"member": "coincidence interface of Cu(111) with O-terminated α-quartz SiO2(0001)", "r²SCAN": -0.4, "PBEsol": -0.33, "RPBE": -0.32}, {"member": "coincidence interface of Cu(111) with Ru(0001)", "note": "This cell has three times the area of our usual one for this interface, in which a defect can join its own image, so other movers' values in that one aren't strictly comparable.", "r²SCAN": -0.66, "PBEsol": -0.7, "RPBE": -0.58}, {"member": "coincidence interface of Cu(111) with Si-terminated 3C-SiC(111)", "note": "For Ru in place of Cu, with one Cu vacancy, at the interface: in this narrow cell it can travel through its periodic image, by a closed row of displaced atoms or by leaving a part of itself behind, which is no lone defect's route. Such forms, and the hops whose proposed paths do so, were set aside. ", "r²SCAN": 0.27, "PBEsol": 0.24, "RPBE": 0.19}, {"member": "coincidence interface of Cu(111) with Ta-terminated WC-type TaN(0001)", "note": "For Ru in place of Cu, with one Cu vacancy, at the interface: in this narrow cell it can travel through its periodic image, by a closed row of displaced atoms or by leaving a part of itself behind, which is no lone defect's route. Such forms, and the hops whose proposed paths do so, were set aside. ", "r²SCAN": -0.64, "PBEsol": -0.68, "RPBE": -0.63}, {"member": "coincidence interface of Cu(111) with Ta-terminated trigonal Ta2N(0001)", "note": "This cell has three times the area of our usual one for this interface, in which a defect can join its own image, so other movers' values in that one aren't strictly comparable.", "r²SCAN": -0.8, "PBEsol": -0.93, "RPBE": -0.74}, {"member": "coincidence interface of Cu(111) with Ti(0001)", "note": "For Ru in place of Cu, with one Cu vacancy, at the interface: in its lowest form the two sides have sheared by 0.4 Å, which one defect couldn't do to a wide interface, so its energy depends on the cell's coverage. For Ru in place of Cu, with one Cu vacancy, at the interface: the host can rebuild around it into a structure that is 0.13 eV lower in r²SCAN, at the relaxations' settings. That was set aside, so its forms here are only metastable, and a route through rebuilt ones might have a lower top. For Ru as an interstitial, or on a site beside an interstitial Cu atom, at the interface: in this narrow cell its displaced atoms can form a row that closes on its own image, which is no lone defect. Such forms were set aside, with the hops whose proposed paths pass them, though one such form lies 0.10 eV lower in r²SCAN, at the relaxations' settings. For Ru as an interstitial, or on a site beside an interstitial Cu atom, at the interface: the host can rebuild around it into a structure that is 0.33 eV lower in r²SCAN, at the relaxations' settings. That was set aside, so its forms here are only metastable, and a route through rebuilt ones might have a lower top. For Ru as an interstitial, or on a site beside an interstitial Cu atom, at the interface: it probably lies lower just beyond the searched zone, so it may not stay at the interface.", "r²SCAN": -0.8, "PBEsol": -0.97, "RPBE": -0.78}, {"member": "coincidence interface of Cu(111) with Ti-terminated TiN(111)", "note": "For Ru as an interstitial, or on a site beside an interstitial Cu atom, at the interface: in this narrow cell its displaced atoms can form a row that closes on its own image, which is no lone defect. Such forms were set aside, with the hops whose proposed paths pass them, though one such form lies 1.84 eV lower in r²SCAN, at the relaxations' settings. ", "r²SCAN": -0.68, "PBEsol": -0.68, "RPBE": -0.61}, {"member": "coincidence interface of Cu(111) with bcc Ta(110)", "note": "For Ru in place of Cu, with one Cu vacancy, at the interface: in this narrow cell it can travel through its periodic image, by a closed row of displaced atoms or by leaving a part of itself behind, which is no lone defect's route. Such forms, and the hops whose proposed paths do so, were set aside. For Ru in place of Cu, with one Cu vacancy, at the interface: at its highest point in either direction the two sides have sheared by 0.5 Å, which one defect couldn't do to a wide interface, so that barrier may depend on the cell's width.", "r²SCAN": -0.45, "PBEsol": -0.48, "RPBE": -0.42}, {"member": "coincidence interface of Cu(111) with two sheets of graphene", "note": "For Ru as an interstitial, or on a site beside an interstitial Cu atom, at the interface: in RPBE+D4, the program warns that its dispersion energy at its lowest form may not compare with other structures'.", "r²SCAN+rVV10": -0.54, "rev-vdW-DF2": -0.47, "RPBE+D4": -0.61}, {"member": "coincidence interface of Cu(111) with β-Si3N4(0001)", "r²SCAN": -0.02, "PBEsol": 0.09, "RPBE": -0.03}], "agreement": {"margin": 0.05, "all methods": {"on_each_member's_sign": {"agree": 15, "disagree": 0, "too_close_to_tell": 1}, "on_each_pair's_order": {"agree": 71, "disagree": 14, "too_close_to_tell": 20}}, "PBEsol against r²SCAN": {"on_each_member's_sign": {"agree": 14, "disagree": 0, "too_close_to_tell": 1}, "on_each_pair's_order": {"agree": 83, "disagree": 1, "too_close_to_tell": 21}, "mean_difference": -0.0247, "mean_absolute_difference_as_percent_of_the_mean_size": 15.8, "mean_absolute_difference_in_changes_between_members_as_percent_of_their_mean_size": 37.8}, "RPBE against r²SCAN": {"on_each_member's_sign": {"agree": 14, "disagree": 0, "too_close_to_tell": 1}, "on_each_pair's_order": {"agree": 72, "disagree": 10, "too_close_to_tell": 23}, "mean_difference": 0.06, "mean_absolute_difference_as_percent_of_the_mean_size": 20.3, "mean_absolute_difference_in_changes_between_members_as_percent_of_their_mean_size": 53.4}}}, {"quantity": "activation energy of that mover's dilute flux in the easiest direction less the perfect crystal's, in eV (with the segregation energy counted)", "methods_and_checks": [{"for": ["coincidence interface of Cu(001) with TiN(001)", "coincidence interface of Cu(111) with Al-terminated α-Al2O3(0001)", "coincidence interface of Cu(111) with C-terminated 3C-SiC(-1-1-1)", "coincidence interface of Cu(111) with N-terminated TiN(111)", "coincidence interface of Cu(111) with N-terminated WC-type TaN(0001)", "coincidence interface of Cu(111) with N-terminated wurtzite AlN(000-1)", "coincidence interface of Cu(111) with O-terminated α-quartz SiO2(0001)", "coincidence interface of Cu(111) with Ru(0001)", "coincidence interface of Cu(111) with Si-terminated 3C-SiC(111)", "coincidence interface of Cu(111) with Ta-terminated WC-type TaN(0001)", "coincidence interface of Cu(111) with Ta-terminated trigonal Ta2N(0001)", "coincidence interface of Cu(111) with Ti(0001)", "coincidence interface of Cu(111) with Ti-terminated TiN(111)", "coincidence interface of Cu(111) with bcc Ta(110)", "coincidence interface of Cu(111) with β-Si3N4(0001)"], "about": "r²SCAN forms and saddles in the DFT code, from a learned potential's search, with the other methods as single points on those structures, scaled to their own lattices. They're at 0 K, with one defect in a small periodic cell. Each activation energy counts from the lowest state in its own cell, so an interface that binds the mover can have a higher one than the crystal and still carry more. H, B, C, N and O were made to travel only as interstitials. Guests weren't tried inside the liner or cap. This sort missed its lab check, of activation energies along wires' interfaces. Differences between liners or caps were off by 0.39 eV, or 128% of their measured size. Real liners and caps are often amorphous, and ours are crystals."}, {"for": ["coincidence interface of Cu(111) with two sheets of graphene"], "about": "r²SCAN+rVV10 forms and saddles in the DFT code, from a learned potential's search, with the other methods as single points on those structures, scaled to their own lattices. They're at 0 K, with one defect in a small periodic cell. Each activation energy counts from the lowest state in its own cell, so an interface that binds the mover can have a higher one than the crystal and still carry more. H, B, C, N and O were made to travel only as interstitials. Guests weren't tried inside the liner or cap. This sort missed its lab check, of activation energies along wires' interfaces. Differences between liners or caps were off by 0.39 eV, or 128% of their measured size. Real liners and caps are often amorphous, and ours are crystals."}], "members": [{"member": "coincidence interface of Cu(001) with TiN(001)", "note": "For Ru in place of Cu, with one Cu vacancy, at the interface: its highest hop along [110] moves 4 atoms at once, by 6.9 Å in all, in a cell only 9.1 Å wide, so its barrier may depend on that width. ", "r²SCAN": -1.89, "PBEsol": -2.0, "RPBE": -1.61}, {"member": "coincidence interface of Cu(111) with Al-terminated α-Al2O3(0001)", "r²SCAN": -0.59, "PBEsol": -0.72, "RPBE": -0.58}, {"member": "coincidence interface of Cu(111) with C-terminated 3C-SiC(-1-1-1)", "r²SCAN": -0.67, "PBEsol": -0.56, "RPBE": -0.66}, {"member": "coincidence interface of Cu(111) with N-terminated TiN(111)", "note": "For Ru on a site, at the interface: in its lowest form the two sides have sheared by 0.5 Å, which one defect couldn't do to a wide interface, so its energy depends on the cell's coverage. For Ru in place of Cu, with one Cu vacancy, at the interface: in this narrow cell it can travel through its periodic image, by a closed row of displaced atoms or by leaving a part of itself behind, which is no lone defect's route. Such forms, and the hops whose proposed paths do so, were set aside. ", "r²SCAN": -0.75, "PBEsol": -0.72, "RPBE": -0.74}, {"member": "coincidence interface of Cu(111) with N-terminated WC-type TaN(0001)", "r²SCAN": -0.92, "PBEsol": -0.96, "RPBE": -1.2}, {"member": "coincidence interface of Cu(111) with N-terminated wurtzite AlN(000-1)", "r²SCAN": -0.97, "PBEsol": -1.09, "RPBE": -0.5}, {"member": "coincidence interface of Cu(111) with O-terminated α-quartz SiO2(0001)", "r²SCAN": -0.5, "PBEsol": -0.48, "RPBE": -0.4}, {"member": "coincidence interface of Cu(111) with Ru(0001)", "note": "This cell has three times the area of our usual one for this interface, in which a defect can join its own image, so other movers' values in that one aren't strictly comparable.", "r²SCAN": -1.07, "PBEsol": -1.13, "RPBE": -0.98}, {"member": "coincidence interface of Cu(111) with Si-terminated 3C-SiC(111)", "note": "For Ru in place of Cu, with one Cu vacancy, at the interface: in this narrow cell it can travel through its periodic image, by a closed row of displaced atoms or by leaving a part of itself behind, which is no lone defect's route. Such forms, and the hops whose proposed paths do so, were set aside. ", "r²SCAN": -0.74, "PBEsol": -0.75, "RPBE": -0.72}, {"member": "coincidence interface of Cu(111) with Ta-terminated WC-type TaN(0001)", "note": "For Ru in place of Cu, with one Cu vacancy, at the interface: in this narrow cell it can travel through its periodic image, by a closed row of displaced atoms or by leaving a part of itself behind, which is no lone defect's route. Such forms, and the hops whose proposed paths do so, were set aside. ", "r²SCAN": -1.69, "PBEsol": -1.7, "RPBE": -1.66}, {"member": "coincidence interface of Cu(111) with Ta-terminated trigonal Ta2N(0001)", "note": "This cell has three times the area of our usual one for this interface, in which a defect can join its own image, so other movers' values in that one aren't strictly comparable.", "r²SCAN": -1.6, "PBEsol": -1.64, "RPBE": -1.52}, {"member": "coincidence interface of Cu(111) with Ti(0001)", "note": "For Ru in place of Cu, with one Cu vacancy, at the interface: in its lowest form the two sides have sheared by 0.4 Å, which one defect couldn't do to a wide interface, so its energy depends on the cell's coverage. For Ru in place of Cu, with one Cu vacancy, at the interface: the host can rebuild around it into a structure that is 0.13 eV lower in r²SCAN, at the relaxations' settings. That was set aside, so its forms here are only metastable, and a route through rebuilt ones might have a lower top. For Ru as an interstitial, or on a site beside an interstitial Cu atom, at the interface: in this narrow cell its displaced atoms can form a row that closes on its own image, which is no lone defect. Such forms were set aside, with the hops whose proposed paths pass them, though one such form lies 0.10 eV lower in r²SCAN, at the relaxations' settings. For Ru as an interstitial, or on a site beside an interstitial Cu atom, at the interface: the host can rebuild around it into a structure that is 0.33 eV lower in r²SCAN, at the relaxations' settings. That was set aside, so its forms here are only metastable, and a route through rebuilt ones might have a lower top. For Ru as an interstitial, or on a site beside an interstitial Cu atom, at the interface: it probably lies lower just beyond the searched zone, so it may not stay at the interface.", "r²SCAN": -1.97, "PBEsol": -2.09, "RPBE": -1.89}, {"member": "coincidence interface of Cu(111) with Ti-terminated TiN(111)", "note": "For Ru as an interstitial, or on a site beside an interstitial Cu atom, at the interface: in this narrow cell its displaced atoms can form a row that closes on its own image, which is no lone defect. Such forms were set aside, with the hops whose proposed paths pass them, though one such form lies 1.84 eV lower in r²SCAN, at the relaxations' settings. ", "r²SCAN": -1.69, "PBEsol": -1.6, "RPBE": -1.52}, {"member": "coincidence interface of Cu(111) with bcc Ta(110)", "note": "For Ru in place of Cu, with one Cu vacancy, at the interface: in this narrow cell it can travel through its periodic image, by a closed row of displaced atoms or by leaving a part of itself behind, which is no lone defect's route. Such forms, and the hops whose proposed paths do so, were set aside. For Ru in place of Cu, with one Cu vacancy, at the interface: at its highest point in either direction the two sides have sheared by 0.5 Å, which one defect couldn't do to a wide interface, so that barrier may depend on the cell's width.", "r²SCAN": -1.68, "PBEsol": -1.65, "RPBE": -1.6}, {"member": "coincidence interface of Cu(111) with two sheets of graphene", "note": "For Ru as an interstitial, or on a site beside an interstitial Cu atom, at the interface: in RPBE+D4, the program warns that its dispersion energy at its lowest form may not compare with other structures'.", "r²SCAN+rVV10": -0.39, "rev-vdW-DF2": -0.33, "RPBE+D4": -0.49}, {"member": "coincidence interface of Cu(111) with β-Si3N4(0001)", "r²SCAN": -0.45, "PBEsol": -0.33, "RPBE": -0.41}], "agreement": {"margin": 0.05, "all methods": {"on_each_member's_sign": {"agree": 16, "disagree": 0}, "on_each_pair's_order": {"agree": 86, "disagree": 7, "too_close_to_tell": 12}}, "PBEsol against r²SCAN": {"on_each_member's_sign": {"agree": 15, "disagree": 0}, "on_each_pair's_order": {"agree": 93, "disagree": 1, "too_close_to_tell": 11}, "mean_difference": -0.016, "mean_absolute_difference_as_percent_of_the_mean_size": 6.1, "mean_absolute_difference_in_changes_between_members_as_percent_of_their_mean_size": 15.5}, "RPBE against r²SCAN": {"on_each_member's_sign": {"agree": 15, "disagree": 0}, "on_each_pair's_order": {"agree": 91, "disagree": 5, "too_close_to_tell": 9}, "mean_difference": 0.0793, "mean_absolute_difference_as_percent_of_the_mean_size": 10.2, "mean_absolute_difference_in_changes_between_members_as_percent_of_their_mean_size": 25.2}}}]}